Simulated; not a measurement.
{"formula": "Ba2PtGe", "space_group": "P2_1/m", "property": "plasma frequency and Fermi velocity", "method": {"name": "r²SCAN", "program": "The DFT code and BoltzTraP2 26.3.1", "known_error": "In our tests on 28 metals, its plasma frequencies missed the measured ones by 13% in the median and were mostly too high, most of all in the magnets Fe and FeSn, at 1.7 and 2.6 times the measured."}, "notes": ["BoltzTraP2 interpolated the bands from 1636 irreducible k-points. The sums over the Fermi surface are at 300 K, without spin–orbit coupling. The plasma frequency is Drude's, unscreened. All electrons are taken to have one mean free path λ, which isn't calculated. Correlations that make electrons heavier are left out."], "caution": "Some of these results are doubtful; see the notes after them.", "values": {"plasma_frequency_eV": 1.06, "rms_fermi_velocity_1e5_m_per_s": 2.61, "resistivity_times_mean_free_path_1e-16_ohm_m2": 133, "lowest_plasma_frequency_eV": 0.61, "highest_plasma_frequency_eV": 1.54, "resistivity_times_mean_free_path_along_best_axis_1e-16_ohm_m2": 69.2, "resistivity_times_mean_free_path_along_worst_axis_1e-16_ohm_m2": 305}, "structure": {"cell": {"a": 5.972, "b": 4.704, "c": 9.221, "beta": 100.87}, "sites": [["Ba", "2e", 0.2205, 0.25, 0.4365], ["Ba", "2e", 0.7244, 0.25, 0.9185], ["Pt", "2e", 0.1769, 0.25, 0.7748], ["Ge", "2e", 0.6894, 0.25, 0.2668]], "relaxed_in": "r²SCAN", "starting_structure": "a guess, made by putting other elements into a known structure and scaling its cell"}, "ground_state": {"method": "r²SCAN", "program": "dft", "energy_above_hull_meV_per_atom": 46, "magnetic_order": "none"}, "notes_on_the_results": {"notes": ["The plasma frequency is 1.54 eV along b, 0.78 at 17° from the normal to the bc plane and 0.61 at 17° from c, with a root mean square of 1.06. On their own k-mesh, these sums have 0.20 states per eV and atom at the Fermi level.", "The resistivity times λ is 69.2 × 10⁻¹⁶ Ω m² along b, 209 at 13° from the normal to the bc plane and 305 at 13° from c, with a harmonic mean of 133.", "In this method it has few carriers, whose number rests on a slight overlap of the bands, so these figures are only rough."]}, "run_times": {"this_property": ["r²SCAN single point with band energies, 7 runs (8 atoms, 196 k-points): from 8 s (bands at 87 k-points) to 37 s (bands at 1,636 k-points) on 16 vCPUs (AMD EPYC), summing to 1.7 min.", "BoltzTraP2, band interpolation and Boltzmann transport, 4 runs (8 atoms, 4 bands): from 3 s (87 irreducible k-points) to 13 s (1,636 irreducible k-points) on 4 vCPUs (AMD EPYC), summing to 22 s.", "Together these used 28 vCPU-minutes."]}}